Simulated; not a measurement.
{"formula": "Sc6Ru5Pt", "space_group": "Immm", "property": "orbital make-up of the electronic states", "method": {"name": "r²SCAN, with Löwdin's projections of the states", "program": "our DFT code", "known_error": "In our tests on 61 crystals, our DFT code and VASP agreed within 0.05 eV on a centre and 1 point on a share nine times in ten, but another choice of orbitals often changes a share by 10 to 60% of itself, and typically moves a centre by 0.1 eV, or by 0.3 for an early metal's d and 0.7 for a metal's p."}, "notes": ["Our DFT code projects the states on free atoms' orbitals, made orthogonal by Löwdin's method, and our own script averages over energy, so counts and shares are approximate.", "A shell's centre is the mean energy of the middle 80% of its filled states, over all its element's atoms, and its marks are the means around their 10% and 90% points. Its count includes its share of the bonds, so a formally empty shell has one too.", "Energies are from the Fermi level, and states are counted down to −12 eV, or −17 for Sc 3d. A shell may have gaps between its marks, so its centre is a mean and needn't be a level. Weight in a distant band can pull a mark far out, and the centre too.", "Densities of states are of both spins, and are converged to about 5%, except beside narrow peaks and in dips. Those at the Fermi level are averaged over about 0.1 eV, so beside a steep edge they take in its tail.", "The rest of the states lies in shells that aren't named, such as most elements' outer s, or in no orbital, as between the atoms. Most metals' empty p shells aren't projected on, so their neighbours' counts and shares take in part of that weight.", "The d shell of Sc is wide enough to take in part of the neighbours' states, so its weight in the filled states and at the Fermi level can be too high.", "These states are calculated without spin–orbit coupling, which would split Pt 5d."], "structure": {"cell": {"a": 4.532, "b": 6.413, "c": 13.566}, "sites": [["Sc", "4g", 0, 0.2429, 0], ["Sc", "8l", 0, 0.2536, 0.3308], ["Ru", "2b", 0, 0.5, 0.5], ["Ru", "4i", 0, 0, 0.1669], ["Ru", "4j", 0.5, 0, 0.3351], ["Pt", "2c", 0.5, 0.5, 0]], "relaxed_in": "r²SCAN", "starting_structure": "a guess, made by putting other elements into a known structure and scaling its cell"}, "values": {"filled_shells": {"Sc 3d": {"electrons_per_atom": 1.8, "centre_eV": -1.92, "lower_mark_eV": -3.7, "upper_mark_eV": -0.4}, "Ru 4d": {"electrons_per_atom": 7.6, "centre_eV": -1.68, "lower_mark_eV": -3.1, "upper_mark_eV": -0.6}, "Pt 5d": {"electrons_per_atom": 9.0, "centre_eV": -3.74, "lower_mark_eV": -4.2, "upper_mark_eV": -2.0}}, "states_at_the_fermi_level_per_eV_per_atom": 0.52, "mean_states_per_eV_per_atom_in_ranges_from_the_fermi_level": {"−1.5 to 0 eV": 1.35, "−0.3 to 0 eV": 0.65, "0 to 0.3 eV": 0.49, "0 to 1.5 eV": 0.3}, "shares_at_the_fermi_level_percent": {"Sc 3d": 41, "Ru 4d": 30, "Pt 5d": 2, "the rest": 27}, "states_at_the_fermi_level_per_eV_per_atom_of_its_element": {"Sc 3d": 0.43, "Ru 4d": 0.37, "Pt 5d": 0.11}}, "ground_state": {"method": "r²SCAN", "program": "our DFT code", "energy_above_hull_meV_per_atom": 0, "magnetic_order": "none"}, "notes_on_the_results": {"notes": ["Within 1.5 eV of the Fermi level the density of states, per eV and atom and averaged over about 0.1 eV, is highest (1.97) at −1.45 eV. It stays above half of that from −2.93 to −0.33 eV, which reaches beyond those 1.5 eV. Within 1.5 eV of the Fermi level it is lowest (0.17) at +1.00 eV."]}, "run_times": {"this_property": ["Our DFT code, r²SCAN single point with density of states (12 atoms, 8×8×8 k-mesh, 15×15×15 k-mesh for the density of states): 68 s on 16 vCPUs (Intel Xeon)."]}}